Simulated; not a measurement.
{"material": "R-3m SnSb₂Te₄(0001) on Cm ScAl₃N₄(010) [wurtzite (11-20)]", "family": "junctions of semiconductors and insulators", "design": {"substrate": "ScAl3N4", "film": "SnSb2Te4", "fit": 1}, "method": "One abrupt interface between two stoichiometric slabs in vacuum, at 0 K, with the film strained to the substrate. Indices are on the axes of each space group's standard setting. Each crystal was relaxed beforehand in r²SCAN+rVV10 in VASP. The learned potential PET-MAD ranked its faces and endings, and with D3 chose the arrangement, and but for magnetic metals and some other magnets set the film's thinning and inner displacements and each slab's far face, which DFT holds as they are. r²SCAN+rVV10 in our DFT code (PAW, 480 eV, dipole correction) relaxed up to 6 Å on each side of the interface, and the same atoms of each slab alone, for up to three pairs of endings. The values are those of the pair with the highest work of separation less the cost of its two cuts, which is the potential's less what the bare slabs gain in DFT. Band edges are those of the unstrained bulk crystals in HSE06, plus any spin–orbit shift from r²SCAN in VASP, lined up by the atoms' potentials in each slab's middle, and followed to the interface along any field there.", "check_against_measurements": {"summary": "The valence offsets were compared with published measurements on 103 pairs, whatever face was measured, and the conduction offsets on 40, many of them derived from measured gaps. They were 0.91 and 0.93 eV off (root mean square). Half of the valence offsets were within 0.38 eV, but 19 missed by over 1 eV, and the worst by 3.9 eV. Sorted afterwards, those with a face that is said to be made neutral by a partly filled plane, or with a warning of a field, did no better than predicting no change, and those with a gap of over 6 eV were about 1.2 eV off. The work and the dipole are unchecked. About a fifth of the library was added after this comparison: most of its magnets, ordered alloys and semimetals, every crystal of over 24 atoms, and those with Pr, Nd or a noble gas.", "properties": {"valence offset": {"bar": "missed, with a mean error in a change of 0.92 eV, against a bar of 0.35 and 1.76 for predicting no change", "least_change_taken_as_resolved": "0.95 eV"}, "conduction offset": {"bar": "missed, with a mean error in a change of 0.70 eV, against a bar of 0.35 and 1.42 for predicting no change", "least_change_taken_as_resolved": "0.95 eV"}}}, "known_limit": "Our DFT code often warns that a k-mesh, which is shifted off Γ, lacks the crystal's symmetry. For 107 bulk crystals with that warning, the HSE06 gaps were within 0.1 eV of VASP's. Its effect on the slabs is untested.", "warnings": ["Spin–orbit coupling may close or invert SnSb₂Te₄'s gap, which these edges don't allow for, so they may be out by a few tenths of an eV.", "ScAl₃N₄ is a small ordered cell, which stands for a crystal whose mixed atoms are usually disordered. Its gap and band edges may differ from a random one's by a few tenths of an eV.", "Nothing tests how far the two crystals would react in time, or whether this interface could be grown. Other faces, endings or oxygen contents can give very different values."], "substrate": {"formula": "ScAl3N4", "space_group": "Cm", "lattice_lengths_A": [11.554, 3.202, 5.592], "face": "(010)", "cells_in_the_ending": 1, "outer_planes_before_relaxing": "ScAl₃N₄, ScAl₃N₄ at 1.6 Å", "on_the_relaxed_bare_face": "each element's outermost atom lies at a depth of 0.0 Å for Sc, 0.1 Å for N and 0.4 Å for Al", "hse06_gap_eV": 5.04, "r2scan_rvv10_gap_without_spin_orbit_coupling_eV": 4.23, "spin_orbit_coupling_included": false, "bare_ionisation_energy_eV": 6.02, "bare_electron_affinity_eV": 0.98}, "film": {"formula": "SnSb2Te4", "space_group": "R-3m", "lattice_lengths_A": [4.333, 4.333, 42.31], "face": "(0001)", "cells_in_the_ending": 1, "outer_planes_before_relaxing": "Te, Sb at 1.7 Å", "on_the_relaxed_bare_face": "each element's outermost atom lies at a depth of 0.0 Å for Te, 1.7 Å for Sb and 5.5 Å for Sn", "note": "The lattice lengths are the unstrained crystal's, and the bare levels the strained film's.", "hse06_gap_eV": 0.22, "r2scan_rvv10_gap_without_spin_orbit_coupling_eV": 0.43, "spin_orbit_coupling_included": true, "bare_ionisation_energy_eV": 4.74, "bare_electron_affinity_eV": 4.52}, "fit": "7 cells of SnSb₂Te₄(0001) on 2 of ScAl₃N₄(010), with [5-4-10] along [001], in 113.1 Å² and 290 atoms; the film is strained by +1.8% and −2.4% in the plane and +0.5% along its normal", "values": {"valence_offset_eV": 1.32, "conduction_offset_eV": -3.5, "work_of_separation_J_per_m2": 0.47, "shortest_distance_across_A": 2.93, "interface_dipole_eV": 0.04, "alignment": "straddling (type I), with the lower conduction edge in SnSb₂Te₄ and the higher valence edge in SnSb₂Te₄"}, "standard_errors": {}, "definitions": {"valence_offset_eV": "The film's valence edge less the substrate's.", "conduction_offset_eV": "The film's conduction edge less the substrate's.", "work_of_separation_J_per_m2": "The energy to part the interface into two relaxed slabs, with the film still strained.", "shortest_distance_across_A": "The shortest distance between an atom of the substrate and one of the film.", "interface_dipole_eV": "How far joining raises the film's levels against the substrate's, from where a common vacuum level puts them."}, "search": ["the learned potential PET-MAD, with D3's dispersion, relaxed 32 placings, and has a work of separation of 0.53 J/m² for this one", "ScAl₃N₄ ends, before relaxing and in one cell of its face, in ScAl₃N₄, ScAl₃N₄ at 1.6 Å", "SnSb₂Te₄ ends, before relaxing and in one cell of its face, in Te, Sb at 1.7 Å", "ScAl₃N₄'s indices are on its ordered cell's axes, and its (010) is the (11-20) face of its parent wurtzite"], "other_endings": [], "bonding": "shortest distance across 2.93 Å (Te–Sc, the film's atom first); contacts within 1.17 times their covalent radii and 0.7 Å of both atoms' shortest: Te–Sc 2.7 per nm² at 2.93–3.40 Å, Te–Al 1.8 per nm² at 2.97–3.02 Å", "structure": {"cell_A": [[-11.184, 0.0, 0.0], [-5.592, -10.111, 0.0], [0.0, 0.0, 60.48]], "symbols": "Sc Al Al Al N N N N Sc Al Al Al N N N N Sc Al Al Al N N N N Sc Al Al Al N N N N Sc Al Al Al N N N N Sc Al Al Al N N N N Sc Al Al Al N N N N Sc Al Al Al N N N N Sc Al Al Al N N N N Sc Al Al Al N N N N Sc Al Al Al N N N N Sc Al Al Al N N N N Sc Al Al Al N N N N Sc Al Al Al N N N N Sc Al Al Al N N N N Sc Al Al Al N N N N Sc Al Al Al N N N N Sc Al Al Al N N N N Sc Al Al Al N N N N Sc Al Al Al N N N N Sc Al Al Al N N N N Sc Al Al Al N N N N Sc Al Al Al N N N N Sc Al Al Al N N N N Te Sb Te Sn Te Sb Te Te Sb Te Sn Te Sb Te Te Sb Te Sn Te Sb Te Te Sb Te Sn Te Sb Te Te Sb Te Sn Te Sb Te Te Sb Te Sn Te Sb Te Te Sb Te Sn Te Sb Te Te Sb Te Sn Te Sb Te Te Sb Te Sn Te Sb Te Te Sb Te Sn Te Sb Te Te Sb Te Sn Te Sb Te Te Sb Te Sn Te Sb Te Te Sb Te Sn Te Sb Te Te Sb Te Sn Te Sb Te", "substrate_atoms": 192, "positions_from_the_learned_potential_A": [[-8.47, -5.12, 7.43], [-6.7, -7.4, 8.01], [-8.17, -9.98, 7.88], [-6.78, -2.45, 7.92], [-6.54, -5.64, 7.72], [-8.33, -8.18, 7.8], [-6.63, -0.71, 7.52], [-8.41, -3.18, 7.8], [-11.16, -0.05, 9.11], [-9.32, -2.51, 9.25], [-11.2, -5.01, 9.21], [-9.35, -7.56, 9.26], [-9.18, -0.6, 9.25], [-11.18, -3.05, 9.26], [-9.46, -5.7, 9.13], [-11.18, -8.08, 9.31], [-8.41, -5.07, 10.79], [-6.5, -7.5, 10.9], [-8.34, -10.08, 10.86], [-6.55, -2.51, 10.88], [-6.41, -5.59, 10.85], [-8.36, -8.1, 10.86], [-6.6, -0.63, 10.79], [-8.4, -2.99, 10.88], [-11.18, -0.0, 12.44], [-9.28, -2.43, 12.44], [-11.15, -5.0, 12.44], [-9.32, -7.57, 12.44], [-9.19, -0.53, 12.44], [-11.14, -3.04, 12.44], [-9.43, -5.7, 12.44], [-11.18, -8.03, 12.44], [-8.39, -5.06, 14.04], [-6.48, -7.49, 14.04], [-8.35, -10.06, 14.04], [-6.53, -2.51, 14.04], [-6.39, -5.58, 14.04], [-8.35, -8.1, 14.04], [-6.63, -0.64, 14.04], [-8.39, -2.98, 14.04], [-11.18, -0.0, 15.64], [-9.28, -2.43, 15.64], [-11.15, -5.0, 15.64], [-9.32, -7.57, 15.64], [-9.19, -0.53, 15.64], [-11.14, -3.04, 15.64], [-9.43, -5.7, 15.64], [-11.18, -8.03, 15.64], [-8.39, -5.06, 17.24], [-6.48, -7.49, 17.24], [-8.35, -10.06, 17.24], [-6.53, -2.51, 17.24], [-6.39, -5.58, 17.24], [-8.35, -8.1, 17.24], [-6.63, -0.64, 17.24], [-8.39, -2.98, 17.24], [-11.18, -0.0, 18.84], [-9.28, -2.43, 18.84], [-11.15, -5.0, 18.84], [-9.32, -7.57, 18.84], [-9.19, -0.53, 18.84], [-11.14, -3.04, 18.84], [-9.43, -5.7, 18.84], [-11.18, -8.03, 18.84], [-8.39, -5.07, 20.47], [-6.49, -7.5, 20.43], [-8.35, -10.06, 20.44], [-6.53, -2.5, 20.43], [-6.4, -5.59, 20.44], [-8.36, -8.09, 20.43], [-6.61, -0.63, 20.48], [-8.38, -2.99, 20.42], [-11.19, -0.02, 22.11], [-9.29, -2.46, 21.99], [-11.16, -5.02, 22.03], [-9.36, -7.57, 22.01], [-9.19, -0.56, 22.02], [-11.16, -3.05, 21.99], [-9.42, -5.69, 22.11], [-11.2, -8.05, 21.98], [-8.39, -5.12, 23.79], [-6.51, -7.56, 23.63], [-8.41, -10.06, 23.64], [-6.56, -2.55, 23.64], [-6.4, -5.66, 23.65], [-8.39, -8.1, 23.62], [-6.67, -0.69, 23.78], [-8.39, -3.05, 23.59], [-0.09, -0.04, 25.4], [-9.48, -2.39, 24.95], [-11.07, -4.94, 25.05], [-9.57, -7.53, 25.0], [-9.36, -0.59, 25.13], [-11.13, -3.13, 25.02], [-9.49, -5.76, 25.39], [-11.22, -8.23, 25.01], [-2.88, -5.12, 7.43], [-12.29, -7.4, 8.01], [-13.76, -9.98, 7.88], [-12.37, -2.45, 7.92], [-12.13, -5.64, 7.72], [-13.92, -8.18, 7.8], [-1.04, -0.71, 7.52], [-2.81, -3.18, 7.8], [-5.57, -0.05, 9.11], [-3.72, -2.51, 9.25], [-5.61, -5.01, 9.21], [-14.95, -7.56, 9.26], [-3.59, -0.6, 9.25], [-5.59, -3.05, 9.26], [-3.86, -5.7, 9.13], [-5.59, -8.08, 9.31], [-2.82, -5.07, 10.79], [-12.09, -7.5, 10.9], [-13.94, -10.08, 10.86], [-12.14, -2.51, 10.88], [-12.0, -5.59, 10.85], [-13.96, -8.1, 10.86], [-1.01, -0.63, 10.79], [-2.81, -2.99, 10.88], [-5.59, -0.0, 12.44], [-3.69, -2.43, 12.44], [-5.56, -5.0, 12.44], [-14.91, -7.57, 12.44], [-3.59, -0.53, 12.44], [-5.55, -3.04, 12.44], [-3.83, -5.7, 12.44], [-5.59, -8.03, 12.44], [-13.98, -5.06, 14.04], [-12.07, -7.49, 14.04], [-13.94, -10.06, 14.04], [-12.12, -2.51, 14.04], [-11.98, -5.58, 14.04], [-13.94, -8.1, 14.04], [-1.04, -0.64, 14.04], [-2.79, -2.98, 14.04], [-5.59, -0.0, 15.64], [-3.69, -2.43, 15.64], [-5.56, -5.0, 15.64], [-14.91, -7.57, 15.64], [-3.59, -0.53, 15.64], [-5.55, -3.04, 15.64], [-3.83, -5.7, 15.64], [-5.59, -8.03, 15.64], [-13.98, -5.06, 17.24], [-12.07, -7.49, 17.24], [-13.94, -10.06, 17.24], [-12.12, -2.51, 17.24], [-11.98, -5.58, 17.24], [-13.94, -8.1, 17.24], [-1.04, -0.64, 17.24], [-2.79, -2.98, 17.24], [-5.59, -0.0, 18.84], [-3.69, -2.43, 18.84], [-5.56, -5.0, 18.84], [-14.91, -7.57, 18.84], [-3.59, -0.53, 18.84], [-5.55, -3.04, 18.84], [-3.83, -5.7, 18.84], [-5.59, -8.03, 18.84], [-13.99, -5.08, 20.47], [-12.09, -7.5, 20.42], [-13.94, -10.07, 20.45], [-12.12, -2.5, 20.42], [-11.99, -5.59, 20.43], [-13.95, -8.1, 20.43], [-1.03, -0.63, 20.46], [-2.79, -3.0, 20.41], [-5.61, -0.02, 22.15], [-3.7, -2.45, 21.96], [-5.56, -5.03, 22.04], [-14.95, -7.58, 22.01], [-3.62, -0.54, 22.0], [-5.57, -3.06, 22.01], [-3.83, -5.7, 22.11], [-5.61, -8.06, 22.0], [-13.98, -5.1, 23.77], [-12.13, -7.55, 23.58], [-13.99, -10.11, 23.66], [-12.15, -2.5, 23.6], [-12.02, -5.65, 23.61], [-13.97, -8.15, 23.6], [-1.09, -0.64, 23.72], [-2.79, -3.03, 23.54], [-5.7, -0.04, 25.48], [-3.92, -2.34, 24.82], [-5.4, -5.02, 25.07], [-15.07, -7.6, 25.04], [-3.79, -0.58, 25.08], [-5.49, -3.21, 25.04], [-3.79, -5.82, 25.4], [-5.58, -8.2, 25.08], [-5.19, -8.6, 53.05], [-13.95, -9.1, 51.38], [-9.91, -0.94, 49.39], [-5.07, -8.67, 47.51], [-13.85, -9.16, 45.62], [-9.84, -0.98, 43.64], [-5.03, -8.69, 41.97], [-13.9, -9.12, 38.87], [-9.89, -0.95, 37.21], [-5.08, -8.66, 35.23], [-13.86, -9.15, 33.34], [-9.84, -0.96, 31.45], [-4.99, -8.92, 29.45], [-1.09, -0.73, 28.04], [-11.58, -2.82, 53.05], [-9.15, -3.32, 51.38], [-10.71, -5.27, 49.39], [-11.46, -2.89, 47.51], [-9.05, -3.38, 45.62], [-10.64, -5.32, 43.64], [-11.42, -2.92, 41.97], [-9.11, -3.34, 38.87], [-10.69, -5.28, 37.21], [-11.47, -2.88, 35.23], [-9.07, -3.37, 33.34], [-10.61, -5.35, 31.55], [-11.32, -3.23, 29.36], [-12.86, -4.95, 27.55], [-9.19, -10.04, 53.05], [-1.16, -0.43, 51.38], [-2.72, -2.38, 49.39], [-3.47, -0.0, 47.51], [-1.07, -0.49, 45.62], [-2.65, -2.43, 43.64], [-3.43, -0.03, 41.97], [-1.12, -0.46, 38.87], [-2.7, -2.39, 37.21], [-9.08, -10.11, 35.23], [-1.08, -0.48, 33.34], [-2.59, -2.49, 31.51], [-3.55, -0.12, 29.7], [-4.99, -1.92, 27.92], [-4.39, -4.26, 53.05], [-13.15, -4.76, 51.38], [-14.7, -6.71, 49.39], [-4.27, -4.34, 47.51], [-13.05, -4.82, 45.62], [-14.64, -6.76, 43.64], [-4.23, -4.36, 41.97], [-13.11, -4.79, 38.87], [-14.68, -6.72, 37.21], [-4.28, -4.33, 35.23], [-13.06, -4.82, 33.34], [-14.61, -6.75, 31.36], [-4.28, -4.51, 29.47], [-5.85, -6.28, 27.74], [-7.59, -1.37, 53.05], [-5.16, -1.87, 51.38], [-6.71, -3.83, 49.39], [-7.47, -1.45, 47.51], [-5.06, -1.93, 45.62], [-6.65, -3.87, 43.64], [-7.43, -1.47, 41.97], [-5.12, -1.9, 38.87], [-6.69, -3.83, 37.21], [-7.48, -1.44, 35.23], [-5.07, -1.93, 33.34], [-6.6, -3.82, 31.3], [-7.46, -1.6, 29.43], [-8.85, -3.48, 27.71], [-8.39, -5.71, 53.05], [-5.96, -6.21, 51.38], [-7.51, -8.16, 49.39], [-8.27, -5.78, 47.51], [-5.86, -6.27, 45.62], [-7.45, -8.21, 43.64], [-8.23, -5.8, 41.97], [-5.92, -6.23, 38.87], [-7.49, -8.17, 37.21], [-8.28, -5.77, 35.23], [-5.87, -6.26, 33.34], [-7.33, -8.19, 31.41], [-8.16, -5.96, 29.44], [-9.66, -7.93, 27.89], [-12.38, -7.15, 53.05], [-9.95, -7.65, 51.38], [-11.51, -9.6, 49.39], [-12.26, -7.22, 47.51], [-9.85, -7.71, 45.62], [-11.44, -9.65, 43.64], [-12.22, -7.25, 41.97], [-9.91, -7.68, 38.87], [-11.48, -9.61, 37.21], [-12.27, -7.22, 35.23], [-9.87, -7.71, 33.34], [-11.46, -9.62, 31.49], [-12.3, -7.32, 29.2], [-13.79, -9.07, 27.42]], "relaxed_positions_A": [[-8.47, -5.12, 7.43], [-6.7, -7.4, 8.01], [-8.17, -9.98, 7.88], [-6.78, -2.45, 7.92], [-6.54, -5.64, 7.72], [-8.33, -8.18, 7.8], [-6.63, -0.71, 7.52], [-8.41, -3.18, 7.8], [-11.16, -0.05, 9.11], [-9.32, -2.51, 9.25], [-11.2, -5.01, 9.21], [-9.35, -7.56, 9.26], [-9.18, -0.6, 9.25], [-11.18, -3.05, 9.26], [-9.46, -5.7, 9.13], [-11.18, -8.08, 9.31], [-8.41, -5.07, 10.79], [-6.5, -7.5, 10.9], [-8.34, -10.08, 10.86], [-6.55, -2.51, 10.88], [-6.41, -5.59, 10.85], [-8.36, -8.1, 10.86], [-6.6, -0.63, 10.79], [-8.4, -2.99, 10.88], [-11.18, -0.0, 12.44], [-9.28, -2.43, 12.44], [-11.15, -5.0, 12.44], [-9.32, -7.57, 12.44], [-9.19, -0.53, 12.44], [-11.14, -3.04, 12.44], [-9.43, -5.7, 12.44], [-11.18, -8.03, 12.44], [-8.39, -5.06, 14.04], [-6.48, -7.49, 14.04], [-8.35, -10.06, 14.04], [-6.53, -2.51, 14.04], [-6.39, -5.58, 14.04], [-8.35, -8.1, 14.04], [-6.63, -0.64, 14.04], [-8.39, -2.98, 14.04], [-11.18, -0.0, 15.64], [-9.28, -2.43, 15.64], [-11.15, -5.0, 15.64], [-9.32, -7.57, 15.64], [-9.19, -0.53, 15.64], [-11.14, -3.04, 15.64], [-9.43, -5.7, 15.64], [-11.18, -8.03, 15.64], [-8.39, -5.06, 17.24], [-6.48, -7.49, 17.24], [-8.35, -10.06, 17.24], [-6.53, -2.51, 17.24], [-6.39, -5.58, 17.24], [-8.35, -8.1, 17.24], [-6.63, -0.64, 17.24], [-8.39, -2.98, 17.24], [-11.18, -0.0, 18.84], [-9.28, -2.43, 18.84], [-11.15, -5.0, 18.84], [-9.32, -7.57, 18.84], [-9.19, -0.53, 18.84], [-11.14, -3.04, 18.84], [-9.43, -5.7, 18.84], [-11.18, -8.03, 18.84], [-8.39, -5.08, 20.48], [-6.49, -7.5, 20.43], [-8.35, -10.05, 20.44], [-6.53, -2.5, 20.43], [-6.39, -5.59, 20.45], [-8.36, -8.09, 20.44], [-6.61, -0.62, 20.48], [-8.38, -3.0, 20.42], [-11.19, -0.03, 22.12], [-9.29, -2.46, 21.99], [-11.16, -5.01, 22.03], [-9.36, -7.57, 22.01], [-9.19, -0.56, 22.02], [-11.16, -3.04, 22.0], [-9.42, -5.69, 22.12], [-11.2, -8.06, 21.99], [-8.39, -5.13, 23.8], [-6.52, -7.57, 23.62], [-8.41, -10.06, 23.65], [-6.56, -2.55, 23.64], [-6.4, -5.67, 23.65], [-8.39, -8.1, 23.62], [-6.67, -0.69, 23.79], [-8.39, -3.06, 23.59], [-0.11, -0.07, 25.42], [-9.48, -2.39, 24.93], [-11.07, -4.95, 25.05], [-9.58, -7.54, 24.99], [-9.37, -0.6, 25.13], [-11.14, -3.13, 25.05], [-9.49, -5.77, 25.41], [-11.22, -8.25, 25.02], [-2.88, -5.12, 7.43], [-12.29, -7.4, 8.01], [-13.76, -9.98, 7.88], [-12.37, -2.45, 7.92], [-12.13, -5.64, 7.72], [-13.92, -8.18, 7.8], [-1.04, -0.71, 7.52], [-2.81, -3.18, 7.8], [-5.57, -0.05, 9.11], [-3.72, -2.51, 9.25], [-5.61, -5.01, 9.21], [-14.95, -7.56, 9.26], [-3.59, -0.6, 9.25], [-5.59, -3.05, 9.26], [-3.86, -5.7, 9.13], [-5.59, -8.08, 9.31], [-2.82, -5.07, 10.79], [-12.09, -7.5, 10.9], [-13.94, -10.08, 10.86], [-12.14, -2.51, 10.88], [-12.0, -5.59, 10.85], [-13.96, -8.1, 10.86], [-1.01, -0.63, 10.79], [-2.81, -2.99, 10.88], [-5.59, -0.0, 12.44], [-3.69, -2.43, 12.44], [-5.56, -5.0, 12.44], [-14.91, -7.57, 12.44], [-3.59, -0.53, 12.44], [-5.55, -3.04, 12.44], [-3.83, -5.7, 12.44], [-5.59, -8.03, 12.44], [-13.98, -5.06, 14.04], [-12.07, -7.49, 14.04], [-13.94, -10.06, 14.04], [-12.12, -2.51, 14.04], [-11.98, -5.58, 14.04], [-13.94, -8.1, 14.04], [-1.04, -0.64, 14.04], [-2.79, -2.98, 14.04], [-5.59, -0.0, 15.64], [-3.69, -2.43, 15.64], [-5.56, -5.0, 15.64], [-14.91, -7.57, 15.64], [-3.59, -0.53, 15.64], [-5.55, -3.04, 15.64], [-3.83, -5.7, 15.64], [-5.59, -8.03, 15.64], [-13.98, -5.06, 17.24], [-12.07, -7.49, 17.24], [-13.94, -10.06, 17.24], [-12.12, -2.51, 17.24], [-11.98, -5.58, 17.24], [-13.94, -8.1, 17.24], [-1.04, -0.64, 17.24], [-2.79, -2.98, 17.24], [-5.59, -0.0, 18.84], [-3.69, -2.43, 18.84], [-5.56, -5.0, 18.84], [-14.91, -7.57, 18.84], [-3.59, -0.53, 18.84], [-5.55, -3.04, 18.84], [-3.83, -5.7, 18.84], [-5.59, -8.03, 18.84], [-13.99, -5.08, 20.48], [-12.08, -7.5, 20.42], [-13.94, -10.06, 20.45], [-12.12, -2.5, 20.42], [-11.99, -5.59, 20.44], [-13.95, -8.09, 20.44], [-1.02, -0.63, 20.47], [-2.79, -3.0, 20.41], [-5.61, -0.03, 22.16], [-3.7, -2.45, 21.96], [-5.56, -5.02, 22.05], [-14.95, -7.58, 22.01], [-3.61, -0.54, 22.01], [-5.57, -3.05, 22.02], [-3.83, -5.7, 22.12], [-5.61, -8.07, 22.0], [-13.98, -5.11, 23.78], [-12.13, -7.56, 23.59], [-13.99, -10.1, 23.66], [-12.15, -2.51, 23.61], [-12.01, -5.65, 23.62], [-13.97, -8.15, 23.6], [-1.09, -0.65, 23.73], [-2.79, -3.04, 23.55], [-5.71, -0.05, 25.48], [-3.91, -2.35, 24.82], [-5.4, -5.02, 25.08], [-15.09, -7.6, 25.01], [-3.8, -0.58, 25.08], [-5.49, -3.21, 25.05], [-3.8, -5.83, 25.42], [-5.59, -8.23, 25.07], [-5.2, -8.58, 53.11], [-13.96, -9.07, 51.44], [-9.92, -0.92, 49.45], [-5.08, -8.65, 47.57], [-13.86, -9.14, 45.68], [-9.86, -0.96, 43.7], [-5.04, -8.67, 42.04], [-13.92, -9.1, 38.93], [-9.9, -0.92, 37.27], [-5.1, -8.64, 35.29], [-13.87, -9.13, 33.4], [-9.85, -0.94, 31.51], [-5.02, -8.89, 29.55], [-1.11, -0.69, 28.1], [-11.59, -2.8, 53.11], [-9.16, -3.3, 51.44], [-10.72, -5.25, 49.45], [-11.47, -2.87, 47.57], [-9.07, -3.36, 45.68], [-10.65, -5.3, 43.7], [-11.43, -2.89, 42.04], [-9.12, -3.32, 38.93], [-10.7, -5.26, 37.27], [-11.49, -2.86, 35.29], [-9.08, -3.35, 33.4], [-10.61, -5.31, 31.59], [-11.37, -3.21, 29.4], [-12.95, -4.93, 27.6], [-9.2, -10.02, 53.11], [-1.18, -0.41, 51.44], [-2.73, -2.36, 49.45], [-3.49, 0.02, 47.57], [-1.08, -0.47, 45.68], [-2.67, -2.41, 43.7], [-3.44, -0.01, 42.04], [-1.13, -0.43, 38.93], [-2.71, -2.37, 37.27], [-9.09, -10.08, 35.29], [-1.09, -0.46, 33.4], [-2.61, -2.46, 31.56], [-3.59, -0.1, 29.73], [-5.02, -1.92, 27.96], [-4.4, -4.24, 53.11], [-13.16, -4.74, 51.44], [-14.71, -6.69, 49.45], [-4.29, -4.32, 47.57], [-13.06, -4.8, 45.68], [-14.65, -6.74, 43.7], [-4.24, -4.34, 42.04], [-13.12, -4.77, 38.93], [-14.69, -6.7, 37.27], [-4.3, -4.31, 35.29], [-13.07, -4.8, 33.4], [-14.62, -6.74, 31.42], [-4.31, -4.53, 29.52], [-5.86, -6.31, 27.78], [-7.6, -1.35, 53.11], [-5.17, -1.85, 51.44], [-6.73, -3.81, 49.45], [-7.48, -1.43, 47.57], [-5.07, -1.91, 45.68], [-6.66, -3.85, 43.7], [-7.44, -1.45, 42.04], [-5.13, -1.88, 38.93], [-6.7, -3.81, 37.27], [-7.49, -1.42, 35.29], [-5.08, -1.91, 33.4], [-6.62, -3.81, 31.41], [-7.48, -1.59, 29.48], [-8.89, -3.49, 27.77], [-8.4, -5.69, 53.11], [-5.97, -6.19, 51.44], [-7.53, -8.14, 49.45], [-8.28, -5.76, 47.57], [-5.87, -6.25, 45.68], [-7.46, -8.18, 43.7], [-8.24, -5.78, 42.04], [-5.93, -6.21, 38.93], [-7.5, -8.15, 37.27], [-8.29, -5.75, 35.29], [-5.88, -6.24, 33.4], [-7.37, -8.16, 31.5], [-8.16, -5.95, 29.51], [-9.68, -7.9, 27.93], [-12.39, -7.13, 53.11], [-9.96, -7.63, 51.44], [-11.52, -9.58, 49.45], [-12.27, -7.2, 47.57], [-9.87, -7.69, 45.68], [-11.45, -9.63, 43.7], [-12.23, -7.23, 42.04], [-9.92, -7.66, 38.93], [-11.5, -9.59, 37.27], [-12.29, -7.2, 35.29], [-9.88, -7.69, 33.4], [-11.48, -9.6, 31.54], [-12.3, -7.3, 29.28], [-13.79, -9.14, 27.57]], "largest_force_eV_per_A": 0.042}, "run_times": ["structure search with the learned potential PET-MAD and D3 (290 atoms): 729 s on 16 vCPUs (AMD EPYC).", "r²SCAN+rVV10 potentials and edges of a bulk crystal in our DFT code, 2 runs (7 to 8 atoms): 4 to 6 s each on 16 vCPUs (AMD EPYC).", "HSE06 band edges of a bulk crystal in our DFT code, 2 runs (7 to 8 atoms): 8 to 11 s each on 16 vCPUs (AMD EPYC).", "r²SCAN+rVV10 relaxation of a slab in our DFT code, 3 runs (98 to 290 atoms): 83 to 1,422 s each on 16 vCPUs (AMD EPYC, Intel Xeon).", "r²SCAN+rVV10 single point of a slab in our DFT code, 3 runs (98 to 290 atoms): 53 to 913 s each on 16 vCPUs (Intel Xeon)."]}